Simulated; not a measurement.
{"material": "P-3m1 Ge₂Sb₂Te₅(0001) on I4/mmm Bi₂O₂Se(103)", "family": "junctions of semiconductors and insulators", "design": {"substrate": "Bi2O2Se", "film": "Ge2Sb2Te5", "fit": 1}, "method": "One abrupt interface between two stoichiometric slabs in vacuum, at 0 K, with the film strained to the substrate. Indices are on the axes of each space group's standard setting. Each crystal was relaxed beforehand in r²SCAN+rVV10 in VASP. The learned potential PET-MAD ranked its faces and endings, and with D3 chose the arrangement, and but for magnetic metals and some other magnets set the film's thinning and inner displacements and each slab's far face, which DFT holds as they are. r²SCAN+rVV10 in our DFT code (PAW, 480 eV, dipole correction) relaxed up to 6 Å on each side of the interface, and the same atoms of each slab alone, for up to three pairs of endings. The values are those of the pair with the highest work of separation less the cost of its two cuts, which is the potential's less what the bare slabs gain in DFT. Band edges are those of the unstrained bulk crystals in HSE06, plus any spin–orbit shift, lined up by the atoms' potentials in each slab's middle, and followed to the interface along any field there. The spin–orbit shifts of Bi₂O₂Se and Ge₂Sb₂Te₅ are HSE06's own, on that build. They're how far the whole zone's edges move, against the mean potential, when the coupling is turned on.", "check_against_measurements": {"summary": "The valence offsets were compared with published measurements on 103 pairs, whatever face was measured, and the conduction offsets on 40, many of them derived from measured gaps. They were 0.91 and 0.93 eV off (root mean square). Half of the valence offsets were within 0.38 eV, but 19 missed by over 1 eV, and the worst by 3.9 eV. Sorted afterwards, those with a face that is said to be made neutral by a partly filled plane, or with a warning of a field, did no better than predicting no change, and those with a gap of over 6 eV were about 1.2 eV off. The work and the dipole are unchecked. About a fifth of the library was added after this comparison: most of its magnets, ordered alloys and semimetals, every crystal of over 24 atoms, and those with Pr, Nd or a noble gas.", "properties": {"valence offset": {"bar": "missed, with a mean error in a change of 0.92 eV, against a bar of 0.35 and 1.76 for predicting no change", "least_change_taken_as_resolved": "0.95 eV"}, "conduction offset": {"bar": "missed, with a mean error in a change of 0.70 eV, against a bar of 0.35 and 1.42 for predicting no change", "least_change_taken_as_resolved": "0.95 eV"}}}, "known_limit": "Our DFT code often warns that a k-mesh, which is shifted off Γ, lacks the crystal's symmetry. For 107 bulk crystals with that warning, the HSE06 gaps were within 0.1 eV of VASP's. Its effect on the slabs is untested.", "warnings": ["Ge₂Sb₂Te₅ is a small ordered cell, which stands for a crystal whose mixed atoms are usually disordered. Its gap and band edges may differ from a random one's by a few tenths of an eV.", "Nothing tests how far the two crystals would react in time, or whether this interface could be grown. Other faces, endings or oxygen contents can give very different values."], "caution": "Some of these results are doubtful; see the notes after them.", "substrate": {"formula": "Bi2O2Se", "space_group": "I4/mmm", "lattice_lengths_A": [3.884, 3.884, 12.224], "face": "(103)", "cells_in_the_ending": 1, "outer_planes_before_relaxing": "O, BiSe at 0.6 Å, Bi at 0.9 Å, O at 1.4 Å", "on_the_relaxed_bare_face": "each element's outermost atom lies at a depth of 0.0 Å for O, 0.6 Å for Bi and 0.8 Å for Se", "hse06_gap_eV": 0.86, "r2scan_rvv10_gap_without_spin_orbit_coupling_eV": 0.85, "spin_orbit_coupling_included": true, "bare_ionisation_energy_eV": 5.48, "bare_electron_affinity_eV": 4.62}, "film": {"formula": "Ge2Sb2Te5", "space_group": "P-3m1", "lattice_lengths_A": [4.243, 4.243, 17.33], "face": "(0001)", "cells_in_the_ending": 1, "outer_planes_before_relaxing": "Te, Sb at 1.7 Å", "on_the_relaxed_bare_face": "each element's outermost atom lies at a depth of 0.0 Å for Te, 1.7 Å for Sb and 5.3 Å for Ge", "note": "The lattice lengths are the unstrained crystal's, and the bare levels the strained film's.", "hse06_gap_eV": 0.3, "r2scan_rvv10_gap_without_spin_orbit_coupling_eV": 0.37, "spin_orbit_coupling_included": true, "bare_ionisation_energy_eV": 4.8, "bare_electron_affinity_eV": 4.5}, "fit": "6 cells of Ge₂Sb₂Te₅(0001) on 3 of Bi₂O₂Se(103), with [1-210] along [3-1-1], in 98.4 Å² and 228 atoms; the film is strained by +4.7% and +0.5% in the plane and −2.3% along its normal", "values": {"valence_offset_eV": 0.66, "conduction_offset_eV": 0.11, "work_of_separation_J_per_m2": 0.39, "shortest_distance_across_A": 3.17, "interface_dipole_eV": -0.02, "alignment": "between types I and II, as the two conduction edges are nearly level"}, "standard_errors": {}, "definitions": {"valence_offset_eV": "The film's valence edge less the substrate's.", "conduction_offset_eV": "The film's conduction edge less the substrate's.", "work_of_separation_J_per_m2": "The energy to part the interface into two relaxed slabs, with the film still strained.", "shortest_distance_across_A": "The shortest distance between an atom of the substrate and one of the film.", "interface_dipole_eV": "How far joining raises the film's levels against the substrate's, from where a common vacuum level puts them."}, "search": ["the learned potential PET-MAD, with D3's dispersion, relaxed 32 placings, and has a work of separation of 0.37 J/m² for this one", "Bi₂O₂Se ends, before relaxing and in one cell of its face, in O, BiSe at 0.6 Å, Bi at 0.9 Å, O at 1.4 Å", "Ge₂Sb₂Te₅ ends, before relaxing and in one cell of its face, in Te, Sb at 1.7 Å"], "other_endings": [], "bonding": "shortest distance across 3.17 Å (Te–O, the film's atom first); contacts within 1.17 times their covalent radii and 0.7 Å of both atoms' shortest: none", "structure": {"cell_A": [[1.942, 8.444, 0.0], [-11.653, 0.0, 0.0], [0.0, 0.0, 69.12]], "symbols": "O Bi Se Bi O O Bi Se Bi O O Bi Se Bi O O Bi Se Bi O O Bi Se Bi O O Bi Se Bi O O Bi Se Bi O O Bi Se Bi O O Bi Se Bi O O Bi Se Bi O O Bi Se Bi O O Bi Se Bi O O Bi Se Bi O O Bi Se Bi O O Bi Se Bi O O Bi Se Bi O O Bi Se Bi O O Bi Se Bi O O Bi Se Bi O O Bi Se Bi O O Bi Se Bi O O Bi Se Bi O O Bi Se Bi O O Bi Se Bi O Te Sb Te Ge Te Ge Te Sb Te Te Sb Te Ge Te Ge Te Sb Te Te Sb Te Ge Te Ge Te Sb Te Te Sb Te Ge Te Ge Te Sb Te Te Sb Te Ge Te Ge Te Sb Te Te Sb Te Ge Te Ge Te Sb Te Te Sb Te Ge Te Ge Te Sb Te Te Sb Te Ge Te Ge Te Sb Te Te Sb Te Ge Te Ge Te Sb Te Te Sb Te Ge Te Ge Te Sb Te Te Sb Te Ge Te Ge Te Sb Te Te Sb Te Ge Te Ge Te Sb Te", "substrate_atoms": 120, "positions_from_the_learned_potential_A": [[-5.86, 6.69, 7.4], [-5.85, 4.45, 7.93], [-7.78, 1.99, 8.19], [-7.85, 7.52, 8.23], [-7.79, 5.38, 8.73], [-5.84, 4.14, 10.12], [-5.83, 1.85, 10.52], [-5.8, 7.63, 10.75], [-7.78, 4.98, 11.07], [-7.78, 2.8, 11.54], [-5.83, 1.41, 12.91], [-7.77, 7.6, 13.44], [-5.83, 4.96, 13.61], [-7.77, 2.32, 13.78], [-7.77, 0.07, 14.31], [-7.77, 7.17, 15.72], [-7.77, 4.92, 16.25], [-5.83, 2.28, 16.42], [-5.83, 8.08, 16.59], [-5.83, 5.83, 17.12], [-7.77, 4.49, 18.53], [-7.77, 2.24, 19.06], [-7.77, 8.04, 19.23], [-5.83, 5.4, 19.4], [-5.83, 3.15, 19.93], [-7.77, 1.81, 21.34], [-5.83, 8.0, 21.88], [-7.77, 5.36, 22.04], [-5.83, 2.72, 22.21], [-5.83, 0.47, 22.75], [-5.81, 7.53, 24.11], [-5.78, 5.33, 24.6], [-7.84, 2.67, 24.89], [-5.8, 0.02, 25.1], [-7.74, 6.18, 25.51], [-5.77, 4.91, 26.92], [-5.61, 2.77, 27.43], [-5.85, 8.34, 27.45], [-7.71, 5.86, 27.72], [-7.72, 3.64, 28.27], [-1.97, 6.69, 7.4], [-1.97, 4.45, 7.93], [-3.9, 1.99, 8.19], [-3.96, 7.52, 8.23], [-3.9, 5.38, 8.73], [-1.95, 4.14, 10.12], [-1.95, 1.85, 10.52], [-1.92, 7.63, 10.75], [-3.9, 4.98, 11.07], [-3.89, 2.8, 11.54], [-1.94, 1.41, 12.91], [-3.88, 7.6, 13.44], [-1.94, 4.96, 13.61], [-3.88, 2.32, 13.78], [-3.88, 0.07, 14.31], [-3.88, 7.17, 15.72], [-3.88, 4.92, 16.25], [-1.94, 2.28, 16.42], [-1.94, 8.08, 16.59], [-1.94, 5.83, 17.12], [-3.88, 4.49, 18.53], [-3.88, 2.24, 19.06], [-3.88, 8.04, 19.23], [-1.94, 5.4, 19.4], [-1.94, 3.15, 19.93], [-3.88, 1.81, 21.34], [-1.94, 8.0, 21.88], [-3.88, 5.36, 22.04], [-1.94, 2.72, 22.21], [-1.94, 0.47, 22.75], [-1.94, 7.53, 24.11], [-1.89, 5.34, 24.6], [-3.97, 2.67, 24.92], [-1.89, 0.03, 25.1], [-3.86, 6.19, 25.54], [-1.88, 4.94, 26.91], [-1.73, 2.77, 27.44], [-1.97, 8.29, 27.5], [-3.8, 5.85, 27.74], [-3.75, 3.6, 28.24], [-9.74, 6.69, 7.4], [-9.73, 4.45, 7.93], [-0.01, 1.99, 8.19], [-0.08, 7.52, 8.23], [-0.02, 5.38, 8.73], [-9.72, 4.14, 10.12], [-9.72, 1.85, 10.52], [-9.69, 7.63, 10.75], [-0.01, 4.98, 11.07], [-0.01, 2.8, 11.54], [-9.71, 1.41, 12.91], [-0.0, 7.6, 13.44], [-9.71, 4.96, 13.61], [-0.0, 2.32, 13.78], [-0.0, 0.07, 14.31], [-0.0, 7.17, 15.72], [-0.0, 4.92, 16.25], [-9.71, 2.28, 16.42], [-9.71, 8.08, 16.59], [-9.71, 5.83, 17.12], [-0.0, 4.49, 18.53], [-0.0, 2.24, 19.06], [-0.0, 8.04, 19.23], [-9.71, 5.4, 19.4], [-9.71, 3.15, 19.93], [-0.0, 1.81, 21.34], [-9.71, 8.0, 21.88], [0.0, 5.36, 22.04], [-9.71, 2.72, 22.21], [-9.71, 0.47, 22.75], [-9.72, 7.53, 24.11], [-9.67, 5.34, 24.6], [-0.08, 2.68, 24.89], [-9.66, 0.04, 25.13], [0.02, 6.2, 25.53], [-9.68, 4.94, 26.91], [-9.54, 2.78, 27.47], [-9.71, 8.32, 27.47], [0.06, 5.9, 27.75], [0.06, 3.63, 28.3], [-9.28, 0.2, 61.72], [-6.71, 6.2, 60.07], [-4.85, 8.1, 58.1], [-7.55, 8.4, 56.43], [-6.57, 6.17, 54.72], [-5.07, 7.92, 53.03], [-9.31, 0.04, 51.4], [-6.75, 6.04, 49.41], [-4.91, 7.97, 47.75], [-9.33, 0.08, 44.75], [-6.74, 6.11, 43.1], [-4.9, 8.03, 41.12], [-7.55, 8.4, 39.5], [-6.57, 6.17, 37.79], [-5.07, 7.92, 36.1], [-7.34, 8.44, 34.44], [-6.71, 6.01, 32.51], [-4.86, 7.91, 30.79], [-5.07, 1.61, 61.72], [-2.5, 7.61, 60.07], [-2.59, 1.06, 58.1], [-5.28, 1.36, 56.43], [-2.36, 7.58, 54.72], [-2.81, 0.88, 53.03], [-5.1, 1.45, 51.4], [-2.54, 7.44, 49.41], [-2.64, 0.93, 47.75], [-5.12, 1.49, 44.75], [-2.54, 7.51, 43.1], [-2.63, 0.99, 41.12], [-5.28, 1.36, 39.5], [-2.36, 7.58, 37.79], [-2.81, 0.88, 36.1], [-5.06, 1.44, 34.45], [-2.55, 7.39, 32.47], [-2.58, 0.91, 30.73], [-0.86, 3.02, 61.72], [-0.24, 0.57, 60.07], [-10.03, 2.47, 58.1], [-1.08, 2.77, 56.43], [-0.1, 0.54, 54.72], [-10.25, 2.29, 53.03], [-0.89, 2.86, 51.4], [-0.27, 0.41, 49.41], [-10.09, 2.34, 47.75], [-0.91, 2.9, 44.75], [-0.27, 0.48, 43.1], [-10.08, 2.4, 41.12], [-1.08, 2.77, 39.5], [-0.1, 0.54, 37.79], [-10.25, 2.29, 36.1], [-0.85, 2.82, 34.44], [-0.3, 0.42, 32.47], [-10.03, 2.24, 30.81], [-8.31, 4.42, 61.72], [-7.68, 1.98, 60.07], [-5.82, 3.88, 58.1], [-8.52, 4.18, 56.43], [-7.54, 1.95, 54.72], [-6.04, 3.7, 53.03], [-8.34, 4.26, 51.4], [-7.72, 1.81, 49.41], [-5.88, 3.75, 47.75], [-8.36, 4.3, 44.75], [-7.72, 1.89, 43.1], [-5.87, 3.81, 41.12], [-8.52, 4.18, 39.5], [-7.54, 1.95, 37.79], [-6.04, 3.7, 36.1], [-8.31, 4.23, 34.42], [-7.7, 1.76, 32.46], [-5.85, 3.65, 30.84], [-4.1, 5.83, 61.72], [-3.47, 3.39, 60.07], [-1.61, 5.29, 58.1], [-4.31, 5.58, 56.43], [-3.33, 3.36, 54.72], [-1.83, 5.11, 53.03], [-4.13, 5.67, 51.4], [-3.51, 3.22, 49.41], [-1.67, 5.15, 47.75], [-4.15, 5.71, 44.75], [-3.51, 3.29, 43.1], [-1.66, 5.21, 41.12], [-4.31, 5.58, 39.5], [-3.33, 3.36, 37.79], [-1.83, 5.11, 36.1], [-4.09, 5.66, 34.43], [-3.5, 3.13, 32.43], [-1.66, 5.13, 30.84], [0.11, 7.24, 61.72], [0.73, 4.8, 60.07], [-9.06, 6.69, 58.1], [-0.1, 6.99, 56.43], [0.88, 4.77, 54.72], [-9.28, 6.51, 53.03], [0.08, 7.08, 51.4], [0.7, 4.63, 49.41], [-9.12, 6.56, 47.75], [0.06, 7.12, 44.75], [0.7, 4.7, 43.1], [-9.1, 6.62, 41.12], [-0.1, 6.99, 39.5], [0.88, 4.77, 37.79], [-9.28, 6.51, 36.1], [0.13, 7.05, 34.42], [0.76, 4.6, 32.46], [-9.1, 6.51, 30.86]], "relaxed_positions_A": [[-5.86, 6.69, 7.4], [-5.85, 4.45, 7.93], [-7.78, 1.99, 8.19], [-7.85, 7.52, 8.23], [-7.79, 5.38, 8.73], [-5.84, 4.14, 10.12], [-5.83, 1.85, 10.52], [-5.8, 7.63, 10.75], [-7.78, 4.98, 11.07], [-7.78, 2.8, 11.54], [-5.83, 1.41, 12.91], [-7.77, 7.6, 13.44], [-5.83, 4.96, 13.61], [-7.77, 2.32, 13.78], [-7.77, 0.07, 14.31], [-7.77, 7.17, 15.72], [-7.77, 4.92, 16.25], [-5.83, 2.28, 16.42], [-5.83, 8.08, 16.59], [-5.83, 5.83, 17.12], [-7.77, 4.49, 18.53], [-7.77, 2.24, 19.06], [-7.77, 8.04, 19.23], [-5.83, 5.4, 19.4], [-5.83, 3.15, 19.93], [-7.77, 1.81, 21.34], [-5.83, 8.0, 21.88], [-7.77, 5.36, 22.04], [-5.83, 2.72, 22.21], [-5.83, 0.47, 22.75], [-5.81, 7.53, 24.12], [-5.78, 5.34, 24.6], [-7.83, 2.67, 24.92], [-5.8, 0.02, 25.08], [-7.74, 6.19, 25.52], [-5.77, 4.91, 26.91], [-5.61, 2.78, 27.42], [-5.84, 8.3, 27.46], [-7.71, 5.87, 27.72], [-7.72, 3.63, 28.29], [-1.97, 6.69, 7.4], [-1.97, 4.45, 7.93], [-3.9, 1.99, 8.19], [-3.96, 7.52, 8.23], [-3.9, 5.38, 8.73], [-1.95, 4.14, 10.12], [-1.95, 1.85, 10.52], [-1.92, 7.63, 10.75], [-3.9, 4.98, 11.07], [-3.89, 2.8, 11.54], [-1.94, 1.41, 12.91], [-3.88, 7.6, 13.44], [-1.94, 4.96, 13.61], [-3.88, 2.32, 13.78], [-3.88, 0.07, 14.31], [-3.88, 7.17, 15.72], [-3.88, 4.92, 16.25], [-1.94, 2.28, 16.42], [-1.94, 8.08, 16.59], [-1.94, 5.83, 17.12], [-3.88, 4.49, 18.53], [-3.88, 2.24, 19.06], [-3.88, 8.04, 19.23], [-1.94, 5.4, 19.4], [-1.94, 3.15, 19.93], [-3.88, 1.81, 21.34], [-1.94, 8.0, 21.88], [-3.88, 5.36, 22.04], [-1.94, 2.72, 22.21], [-1.94, 0.47, 22.75], [-1.93, 7.53, 24.12], [-1.89, 5.35, 24.61], [-3.96, 2.66, 24.94], [-1.9, 0.03, 25.09], [-3.86, 6.19, 25.54], [-1.88, 4.93, 26.92], [-1.73, 2.79, 27.46], [-1.95, 8.25, 27.52], [-3.8, 5.87, 27.74], [-3.77, 3.59, 28.26], [-9.74, 6.69, 7.4], [-9.73, 4.45, 7.93], [-0.01, 1.99, 8.19], [-0.08, 7.52, 8.23], [-0.02, 5.38, 8.73], [-9.72, 4.14, 10.12], [-9.72, 1.85, 10.52], [-9.69, 7.63, 10.75], [-0.01, 4.98, 11.07], [-0.01, 2.8, 11.54], [-9.71, 1.41, 12.91], [0.0, 7.6, 13.44], [-9.71, 4.96, 13.61], [0.0, 2.32, 13.78], [0.0, 0.07, 14.31], [0.0, 7.17, 15.72], [0.0, 4.92, 16.25], [-9.71, 2.28, 16.42], [-9.71, 8.08, 16.59], [-9.71, 5.83, 17.12], [0.0, 4.49, 18.53], [0.0, 2.24, 19.06], [0.0, 8.04, 19.23], [-9.71, 5.4, 19.4], [-9.71, 3.15, 19.93], [0.0, 1.81, 21.34], [-9.71, 8.0, 21.88], [0.0, 5.36, 22.04], [-9.71, 2.72, 22.21], [-9.71, 0.47, 22.75], [-9.71, 7.53, 24.12], [-9.68, 5.35, 24.61], [-0.07, 2.67, 24.92], [-9.67, 0.03, 25.1], [0.02, 6.2, 25.54], [-9.67, 4.94, 26.91], [-9.52, 2.8, 27.46], [-9.7, 8.29, 27.49], [0.06, 5.92, 27.76], [0.06, 3.63, 28.33], [-9.29, 0.18, 61.75], [-6.73, 6.18, 60.09], [-4.87, 8.08, 58.12], [-7.56, 8.38, 56.45], [-6.58, 6.15, 54.75], [-5.09, 7.9, 53.06], [-9.32, 0.02, 51.42], [-6.76, 6.02, 49.43], [-4.92, 7.95, 47.77], [-9.35, 0.06, 44.77], [-6.76, 6.09, 43.12], [-4.91, 8.01, 41.14], [-7.56, 8.38, 39.52], [-6.58, 6.15, 37.81], [-5.09, 7.9, 36.12], [-7.33, 8.46, 34.48], [-6.75, 5.98, 32.52], [-4.84, 7.92, 30.78], [-5.08, 1.59, 61.75], [-2.52, 7.59, 60.09], [-2.6, 1.04, 58.12], [-5.3, 1.34, 56.45], [-2.38, 7.56, 54.75], [-2.82, 0.86, 53.06], [-5.12, 1.43, 51.42], [-2.55, 7.42, 49.43], [-2.66, 0.91, 47.77], [-5.14, 1.47, 44.77], [-2.55, 7.49, 43.12], [-2.64, 0.97, 41.14], [-5.3, 1.34, 39.52], [-2.38, 7.56, 37.81], [-2.82, 0.86, 36.12], [-5.05, 1.45, 34.49], [-2.57, 7.38, 32.5], [-2.58, 0.91, 30.74], [-0.88, 2.99, 61.75], [-0.25, 0.55, 60.09], [-10.05, 2.45, 58.12], [-1.09, 2.75, 56.45], [-0.11, 0.52, 54.75], [-10.27, 2.27, 53.06], [-0.91, 2.84, 51.42], [-0.29, 0.39, 49.43], [-10.1, 2.32, 47.77], [-0.93, 2.88, 44.77], [-0.28, 0.46, 43.12], [-10.09, 2.38, 41.14], [-1.09, 2.75, 39.52], [-0.11, 0.52, 37.81], [-10.27, 2.27, 36.12], [-0.85, 2.84, 34.48], [-0.32, 0.41, 32.49], [-10.03, 2.26, 30.82], [-8.32, 4.4, 61.75], [-7.7, 1.96, 60.09], [-5.84, 3.86, 58.12], [-8.54, 4.15, 56.45], [-7.56, 1.93, 54.75], [-6.06, 3.68, 53.06], [-8.35, 4.24, 51.42], [-7.73, 1.79, 49.43], [-5.89, 3.73, 47.77], [-8.37, 4.28, 44.77], [-7.73, 1.86, 43.12], [-5.88, 3.79, 41.14], [-8.54, 4.15, 39.52], [-7.56, 1.93, 37.81], [-6.06, 3.68, 36.12], [-8.31, 4.24, 34.46], [-7.73, 1.73, 32.47], [-5.85, 3.68, 30.85], [-4.11, 5.81, 61.75], [-3.49, 3.37, 60.09], [-1.63, 5.26, 58.12], [-4.33, 5.56, 56.45], [-3.35, 3.34, 54.75], [-1.85, 5.08, 53.06], [-4.14, 5.65, 51.42], [-3.53, 3.2, 49.43], [-1.69, 5.13, 47.77], [-4.17, 5.69, 44.77], [-3.52, 3.27, 43.12], [-1.67, 5.19, 41.14], [-4.33, 5.56, 39.52], [-3.35, 3.34, 37.81], [-1.85, 5.08, 36.12], [-4.09, 5.66, 34.47], [-3.51, 3.12, 32.46], [-1.65, 5.14, 30.85], [0.09, 7.22, 61.75], [0.72, 4.78, 60.09], [-9.07, 6.67, 58.12], [-0.12, 6.97, 56.45], [0.86, 4.74, 54.75], [-9.29, 6.49, 53.06], [0.06, 7.06, 51.42], [0.68, 4.61, 49.43], [-9.13, 6.54, 47.77], [0.04, 7.1, 44.77], [0.69, 4.68, 43.12], [-9.12, 6.6, 41.14], [-0.12, 6.97, 39.52], [0.86, 4.74, 37.81], [-9.29, 6.49, 36.12], [0.13, 7.06, 34.47], [0.72, 4.58, 32.48], [-9.09, 6.52, 30.87]], "largest_force_eV_per_A": 0.07}, "notes_on_the_results": {"warnings": ["Spin–orbit coupling may close or invert Ge₂Sb₂Te₅'s gap, so its edges may be out by a few tenths of an eV.", "The comparison with measurements had no search of the whole zone, and took every spin–orbit shift from r²SCAN, so it doesn't test how the edges of Bi₂O₂Se and Ge₂Sb₂Te₅ are found here."]}, "run_times": ["structure search with the learned potential PET-MAD and D3 (228 atoms): 354 s on 16 vCPUs (AMD EPYC).", "r²SCAN+rVV10 potentials and edges of a bulk crystal in our DFT code, 2 runs (5 to 9 atoms): 5 to 9 s each on 16 vCPUs (AMD EPYC).", "HSE06 band edges of a bulk crystal in our DFT code, 2 runs (5 to 9 atoms): 6 to 17 s each on 16 vCPUs (AMD EPYC).", "r²SCAN+rVV10 relaxation of a slab in our DFT code, 3 runs (108 to 228 atoms): 106 to 687 s each on 16 vCPUs (AMD EPYC).", "r²SCAN+rVV10 single point of a slab in our DFT code (228 atoms): 768 s on 60 vCPUs (Intel Xeon).", "r²SCAN+rVV10 single point of a slab in our DFT code, 2 runs (108 to 120 atoms): 119 to 356 s each on 16 vCPUs (AMD EPYC, Intel Xeon).", "HSE06 band edges of Bi₂O₂Se, at listed points and over the zone, in our DFT code (5 atoms): 14 s on 16 vCPUs (AMD EPYC).", "HSE06 band edges of Bi₂O₂Se over the zone, without and with spin–orbit coupling, each started from r²SCAN, in our DFT code (5 atoms): 34 s on 16 vCPUs (Intel Xeon).", "HSE06 band edges of Ge₂Sb₂Te₅, at listed points and over the zone, in our DFT code (9 atoms): 21 s on 16 vCPUs (Intel Xeon).", "HSE06 band edges of Ge₂Sb₂Te₅ over the zone, without and with spin–orbit coupling, each started from r²SCAN, in our DFT code (9 atoms): 351 s on 16 vCPUs (Intel Xeon)."]}